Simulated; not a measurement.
{"series": "Core-level shifts of the host's atoms around a guest on a site of O next to Si on a site of Zr in monoclinic ZrO₂", "what_changes": "the guest and the charge, and with them at times the shape or the kind of site", "about": "These values are gathered from the members' own records, and the series may have further members that aren't given here. A pair of members is compared in the methods that have both. The methods disagree on it if two put it in opposite orders, each by more than any stated margin, and it's otherwise too close to tell if one is within that margin. Signs are counted likewise. A percentage is null where the mean size is within the margin. Agreement between methods doesn't show that they're right.", "quantities": [{"quantity": "the Zr 3d shift of the defect's own Zr, or else of the one whose bonds it changes most, or if our count of bonds finds none, of the one within 5.5 Å that has the largest initial-state shift, against its own site in the perfect crystal (or, if it's on none, the mean of the sites), in eV", "methods_and_checks": ["Each is a ΔSCF shift in VASP, with a whole core hole, on r²SCAN's structure in a cell of 144 sites, and is positive for a higher binding energy. A small v is a vacancy. This method missed its lab check: r²SCAN's shifts of hosts' atoms were a mean 56% off those measured for the same bonds at surfaces, at interfaces and in films, mostly too large at charged defects and too small at neutral ones, and its shifts of guests were 89% off. That of Si–H in silicon had the wrong sign, and no metal's line was checked."], "members": [{"member": "C_O–Si_Zr(+2)", "note": "The Zr is on or near a site of its own, 2.2 Å from the nearest part of the defect, and has 6 O at 2.04 to 2.29 Å and 1 C at 2.44 Å. The empty site of O is of kind 2 of 2, which has 3 Zr at 2.05 to 2.16 Å in the perfect crystal.", "r²SCAN": -0.18, "HSE06": -0.21, "PBEsol": -0.13}, {"member": "C_O–Si_Zr(-2)", "note": "The Zr is on or near a site of its own, 2.3 Å from the nearest part of the defect, and has 6 O at 2.13 to 2.27 Å and 1 C at 2.25 Å. The site of O that holds C is of kind 1 of 2, which has 4 Zr at 2.15 to 2.27 Å in the perfect crystal.", "r²SCAN": -1.24, "HSE06": -1.33, "PBEsol": -1.15}, {"member": "Cl_O–Si_Zr(-1)", "note": "The Zr is on or near a site of its own, 2.8 Å from the nearest part of the defect, and has 6 O at 2.09 to 2.33 Å and 1 Cl at 2.76 Å. The site of O that holds Cl is of kind 2 of 2, which has 3 Zr at 2.05 to 2.16 Å in the perfect crystal.", "r²SCAN": -0.47, "HSE06": -0.5, "PBEsol": -0.43}, {"member": "F_O–Si_Zr(-1)", "note": "The Zr is on or near a site of its own, 2.2 Å from the nearest part of the defect, and has 6 O at 2.01 to 2.22 Å and 1 F at 2.21 Å. The site of O that holds F is of kind 1 of 2, which has 4 Zr at 2.15 to 2.27 Å in the perfect crystal. With the hole the lowest empty level lies only 0.14 eV in r²SCAN and 0.10 eV in PBEsol above the highest filled one, at this k-point. So some charge may have fallen towards that hole, or another final state may lie close by, and this shift is less sure.", "r²SCAN": -0.48, "PBEsol": -0.45}, {"member": "N_O–Si_Zr(+3)", "note": "The Zr is on or near a site of its own, 2.2 Å from the nearest part of the defect, and has 6 O at 2.03 to 2.23 Å and 1 N at 2.57 Å. The empty site of O is of kind 2 of 2, which has 3 Zr at 2.05 to 2.16 Å in the perfect crystal.", "r²SCAN": 0.58, "HSE06": 0.64, "PBEsol": 0.54}, {"member": "N_O–Si_Zr(-1)", "note": "The Zr is on or near a site of its own, 2.3 Å from the nearest part of the defect, and has 6 O at 2.09 to 2.24 Å and 1 N at 2.28 Å. The site of O that holds N is of kind 1 of 2, which has 4 Zr at 2.15 to 2.27 Å in the perfect crystal. Another Zr's initial-state shift in r²SCAN is the other way, +0.30 eV against this one's -0.34.", "r²SCAN": -0.43, "HSE06": -0.46, "PBEsol": -0.4}], "agreement": {"margin": 0.1, "all methods": {"on_each_member's_sign": {"agree": 6, "disagree": 0}, "on_each_pair's_order": {"agree": 12, "disagree": 0, "too_close_to_tell": 3}}, "PBEsol against r²SCAN": {"on_each_member's_sign": {"agree": 6, "disagree": 0}, "on_each_pair's_order": {"agree": 12, "disagree": 0, "too_close_to_tell": 3}, "mean_difference": 0.0333, "mean_absolute_difference_as_percent_of_the_mean_size": 8.3, "mean_absolute_difference_in_changes_between_members_as_percent_of_their_mean_size": 7.2}, "HSE06 against r²SCAN": {"on_each_member's_sign": {"agree": 5, "disagree": 0}, "on_each_pair's_order": {"agree": 9, "disagree": 0, "too_close_to_tell": 1}, "mean_difference": -0.024, "mean_absolute_difference_as_percent_of_the_mean_size": 8.3, "mean_absolute_difference_in_changes_between_members_as_percent_of_their_mean_size": 7.6}}}, {"quantity": "the O 1s shift of any O that is bonded to H, or else of the defect's own O, or else of the one whose bonds it changes most, or if our count of bonds finds none, of the one within 5.5 Å that has the largest initial-state shift, against its own site in the perfect crystal (or, if it's on none, the mean of the sites), in eV", "methods_and_checks": ["Each is a ΔSCF shift in VASP, with a whole core hole, on r²SCAN's structure in a cell of 144 sites, and is positive for a higher binding energy. A small v is a vacancy. This method missed its lab check: r²SCAN's shifts of hosts' atoms were a mean 56% off those measured for the same bonds at surfaces, at interfaces and in films, mostly too large at charged defects and too small at neutral ones, and its shifts of guests were 89% off. That of Si–H in silicon had the wrong sign, and no metal's line was checked."], "members": [{"member": "Cl_O–Si_Zr(+1)", "note": "The O is on or near a site of its own, 1.7 Å from the nearest part of the defect, and has 1 Si at 1.71 Å and 3 Zr at 2.14 to 2.32 Å. The site of O that holds Cl is of kind 2 of 2, which has 3 Zr at 2.05 to 2.16 Å in the perfect crystal.", "r²SCAN": 1.05, "HSE06": 1.05, "PBEsol": 1.01}, {"member": "F_O–Si_Zr(+1)", "note": "The O is on or near a site of its own, 1.8 Å from the nearest part of the defect, and has 1 Si at 1.78 Å and 3 Zr at 2.23 to 2.78 Å. The site of O that holds F is of kind 2 of 2, which has 3 Zr at 2.05 to 2.16 Å in the perfect crystal. Another O's initial-state shift in r²SCAN is the other way, -0.45 eV against this one's +0.14.", "r²SCAN": 0.28, "HSE06": 0.24, "PBEsol": 0.25}], "agreement": {"margin": 0.1, "all methods": {"on_each_member's_sign": {"agree": 2, "disagree": 0}, "on_each_pair's_order": {"agree": 1, "disagree": 0}}, "HSE06 against r²SCAN": {"on_each_member's_sign": {"agree": 2, "disagree": 0}, "on_each_pair's_order": {"agree": 1, "disagree": 0}, "mean_difference": -0.02, "mean_absolute_difference_as_percent_of_the_mean_size": 3.0, "mean_absolute_difference_in_changes_between_members_as_percent_of_their_mean_size": 5.2}, "PBEsol against r²SCAN": {"on_each_member's_sign": {"agree": 2, "disagree": 0}, "on_each_pair's_order": {"agree": 1, "disagree": 0}, "mean_difference": -0.035, "mean_absolute_difference_as_percent_of_the_mean_size": 5.3, "mean_absolute_difference_in_changes_between_members_as_percent_of_their_mean_size": 1.3}}}]}